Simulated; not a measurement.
{"material": "Fm-3m TiN(100) on Fdd2 TiP₂S₆(110)", "family": "metals on semiconductors and insulators", "design": {"substrate": "TiP2S6", "film": "TiN", "fit": 1}, "method": "One abrupt interface between two stoichiometric slabs in vacuum, at 0 K, with the film strained to the substrate. Indices are on the axes of each space group's standard setting. Each crystal was relaxed beforehand in r²SCAN+rVV10 in VASP. The learned potential PET-MAD ranked its faces and endings, and with D3 chose the arrangement, and but for magnetic metals and some other magnets set the film's thinning and inner displacements and each slab's far face, which DFT holds as they are. r²SCAN+rVV10 in our DFT code (PAW, 480 eV, dipole correction) relaxed up to 6 Å on each side of the interface, and the same atoms of each slab alone, for up to three pairs of endings. The values are those of the pair with the highest work of separation less the cost of its two cuts, which is the potential's less what the bare slabs gain in DFT. Band edges are those of the unstrained bulk crystals in HSE06, plus any spin–orbit shift from r²SCAN in VASP, lined up by the atoms' potentials in each slab's middle, and followed to the interface along any field there.", "check_against_measurements": {"summary": "The barriers were compared with published measurements on 249 pairs, whatever face was measured and with a pair's two barriers related by its measured gap, and were 0.45 eV off for electrons and 0.53 for holes (root mean square), with the largest misses on wide gaps. Their differences between two substrates under one metal beat predicting none, though for electrons only narrowly without the gaps of over 5 eV, but those between two metals on one substrate didn't: they were 0.44 eV off against 0.38, though 70% of those measured at 0.2 eV or more had the right sign. The works were compared with those of 62 pairs, mostly from liquid drops on ceramics or glass and then raised by 28% (the median by which the solid metals' calculated surface energies exceed their liquids' measured surface tensions), and were 0.76 J/m² too high on average, most of all on nitrides, SiC and diamond, and their differences were worse than predicting none (1.04 against 0.54 J/m²). The dipole is unchecked. Where two metals' barriers were calculated to differ by 0.65 eV or more, the measured difference was typically a third of that, so a ranking of metals is the calculation's, and may not hold in real contacts. The 25 electron barriers that were calculated at 0.6 eV or less, with 1.5 eV or more for holes, were 0.5 eV too low on average. About a fifth of the library was added after this comparison: most of its magnets, ordered alloys and semimetals, every crystal of over 24 atoms, and those with Pr, Nd or a noble gas. Eleven electron barriers with those metals, seven of them Cr's, were then 0.77 eV off, or 0.43 without Cr on BN, which was 2.2 eV too low. Three more were stopped unfinished.", "properties": {"electron barrier": {"bar": "missed, with an error in a change of substrate of 0.63 eV, against a bar of 0.40 and 1.31 for predicting no change", "least_change_taken_as_resolved": "0.65 eV"}, "hole barrier": {"bar": "missed, with an error in a change of substrate of 0.80 eV, against a bar of 0.40 and 1.71 for predicting no change", "least_change_taken_as_resolved": "0.8 eV"}}, "failed": {"a barrier's change between two metals on one substrate": "an error of 0.44 eV, against a bar of 0.40 and 0.38 for predicting no change", "work of separation": "an error in a change of 1.04 J/m², against a bar of 0.45 and 0.54 for predicting no change"}}, "known_limit": "Against measurements of liquid metals on crystals with a gap, this method's works of separation did worse than predicting no change. They are those of ideal, clean faces, and can be many times the measured ones, above all on diamond, SiC and nitrides. Our DFT code often warns that a k-mesh, which is shifted off Γ, lacks the crystal's symmetry. For 107 bulk crystals with that warning, the HSE06 gaps were within 0.1 eV of VASP's. Its effect on the slabs is untested.", "warnings": ["Nothing tests how far the two crystals would react in time, or whether this interface could be grown. Other faces, endings or oxygen contents can give very different values."], "caution": "Some of these results are doubtful; see the notes after them.", "substrate": {"formula": "TiP2S6", "space_group": "Fdd2", "lattice_lengths_A": [7.633, 11.07, 21.064], "face": "(110)", "cells_in_the_ending": 1, "outer_planes_before_relaxing": "S₂, S₄ at 0.4 Å, P at 0.8 Å, P at 1.6 Å (the cut goes through a plane of PS₆, and leaves it partly filled, with S₂)", "on_the_relaxed_bare_face": "each element's outermost atom lies at a depth of 0.0 Å for S, 0.6 Å for P and 1.7 Å for Ti", "hse06_gap_eV": 2.33, "r2scan_rvv10_gap_without_spin_orbit_coupling_eV": 1.57, "spin_orbit_coupling_included": false, "bare_ionisation_energy_eV": 7.2, "bare_electron_affinity_eV": 4.87}, "film": {"formula": "TiN", "space_group": "Fm-3m", "lattice_lengths_A": [4.233, 4.233, 4.233], "face": "(100)", "cells_in_the_ending": 1, "outer_planes_before_relaxing": "TiN, TiN at 2.1 Å", "on_the_relaxed_bare_face": "each element's outermost atom lies at a depth of 0.0 Å for N and 0.2 Å for Ti", "note": "The lattice lengths are the unstrained crystal's, and the bare levels the strained film's.", "bare_work_function_eV": 2.92}, "fit": "15 cells of TiN(100) on 1 of TiP₂S₆(110), with [01-3] along [1-10], in 141.6 Å² and 288 atoms; the film is strained by +4.9% and +0.5% in the plane and −0.8% along its normal", "values": {"electron_barrier_eV": 0.35, "hole_barrier_eV": 1.97, "work_of_separation_J_per_m2": 0.81, "shortest_distance_across_A": 2.5, "interface_dipole_eV": -2.31}, "standard_errors": {}, "definitions": {"electron_barrier_eV": "The substrate's conduction edge less the Fermi level.", "hole_barrier_eV": "The Fermi level less the substrate's valence edge.", "work_of_separation_J_per_m2": "The energy to part the interface into two relaxed slabs, with the film still strained.", "shortest_distance_across_A": "The shortest distance between an atom of the substrate and one of the film.", "interface_dipole_eV": "How far joining raises the film's levels against the substrate's, from where a common vacuum level puts them."}, "search": ["the learned potential PET-MAD, with D3's dispersion, relaxed 32 placings, and has a work of separation of 0.81 J/m² for this one", "TiP₂S₆ ends, before relaxing and in one cell of its face, in S₂, S₄ at 0.4 Å, P at 0.8 Å, P at 1.6 Å (the cut goes through a plane of PS₆, and leaves it partly filled, with S₂)", "TiN ends, before relaxing and in one cell of its face, in TiN, TiN at 2.1 Å"], "other_endings": [], "bonding": "shortest distance across 2.50 Å (Ti–S, the film's atom first); contacts within 1.17 times their covalent radii and 0.7 Å of both atoms' shortest: Ti–S 4.9 per nm² at 2.50–3.02 Å", "structure": {"cell_A": [[6.723, 0.0, 0.0], [0.0, 21.064, 0.0], [0.0, 0.0, 46.08]], "symbols": "S S S S S S P P Ti Ti P P S S S S S S S S S S S S P P Ti Ti P P S S S S S S S S S S S S P P Ti Ti P P S S S S S S S S S S S S P P Ti Ti P P S S S S S S S S S S S S P P Ti Ti P P S S S S S S S S S S S S P P Ti Ti P P S S S S S S Ti N Ti N Ti N Ti N Ti N Ti N Ti N Ti N Ti N Ti N Ti N Ti N Ti N Ti N Ti N Ti N Ti N Ti N Ti N Ti N Ti N Ti N Ti N Ti N Ti N Ti N Ti N Ti N Ti N Ti N Ti N Ti N Ti N Ti N Ti N Ti N Ti N Ti N Ti N Ti N Ti N Ti N Ti N Ti N Ti N Ti N Ti N Ti N Ti N Ti N Ti N Ti N Ti N Ti N Ti N Ti N Ti N Ti N Ti N Ti N Ti N Ti N Ti N Ti N Ti N Ti N Ti N Ti N Ti N Ti N Ti N Ti N Ti N Ti N Ti N Ti N Ti N Ti N Ti N Ti N Ti N Ti N Ti N Ti N Ti N Ti N Ti N Ti N Ti N Ti N", "substrate_atoms": 108, "positions_from_the_learned_potential_A": [[5.02, 15.74, 7.06], [4.81, 12.39, 7.3], [1.91, 14.22, 7.31], [1.94, 10.34, 7.73], [4.95, 8.81, 7.79], [1.49, 6.89, 7.73], [3.81, 14.36, 7.64], [1.53, 8.69, 8.77], [4.11, 10.92, 8.78], [1.37, 6.15, 9.93], [6.11, 8.8, 9.41], [4.07, 14.11, 9.86], [3.35, 4.99, 10.5], [5.97, 7.07, 10.53], [2.46, 8.29, 10.52], [5.83, 10.48, 10.45], [6.04, 14.18, 10.43], [2.82, 1.65, 10.46], [3.13, 12.36, 10.4], [0.27, 4.04, 10.29], [0.05, 20.79, 10.6], [3.13, 19.42, 10.74], [6.52, 17.45, 10.75], [3.19, 15.63, 10.87], [2.09, 3.45, 10.96], [6.37, 19.18, 11.77], [1.94, 21.04, 12.11], [5.27, 15.76, 12.04], [4.25, 19.19, 12.4], [2.03, 3.41, 13.19], [0.65, 15.52, 13.37], [4.09, 17.45, 13.4], [0.74, 19.42, 13.46], [3.87, 20.79, 13.57], [3.99, 3.62, 13.62], [0.57, 12.19, 13.63], [1.15, 1.65, 13.69], [4.45, 14.15, 13.7], [4.57, 10.26, 13.75], [0.98, 8.89, 13.86], [4.35, 6.92, 13.92], [1.07, 4.99, 13.96], [6.41, 13.94, 14.14], [4.2, 8.67, 14.93], [6.5, 10.53, 15.23], [3.14, 5.26, 15.23], [2.08, 8.67, 15.54], [6.59, 13.94, 16.33], [5.21, 4.99, 16.51], [1.93, 6.92, 16.54], [5.3, 8.89, 16.6], [1.7, 10.26, 16.71], [1.83, 14.15, 16.77], [5.13, 1.65, 16.78], [5.71, 12.19, 16.83], [2.28, 3.62, 16.84], [2.41, 20.79, 16.89], [5.53, 19.42, 17.0], [2.18, 17.45, 17.06], [5.63, 15.52, 17.1], [4.24, 3.41, 17.28], [2.03, 19.21, 18.07], [4.33, 21.06, 18.37], [0.97, 15.79, 18.37], [6.64, 19.21, 18.68], [4.42, 3.41, 19.47], [3.04, 15.52, 19.65], [6.48, 17.45, 19.69], [3.13, 19.42, 19.74], [6.26, 20.79, 19.85], [6.38, 3.62, 19.91], [2.96, 12.19, 19.92], [3.54, 1.65, 19.97], [0.12, 14.15, 19.98], [0.24, 10.26, 20.04], [3.37, 8.89, 20.15], [0.02, 6.92, 20.21], [3.46, 4.99, 20.24], [2.08, 13.94, 20.42], [6.58, 8.67, 21.21], [2.16, 10.5, 21.49], [5.55, 5.27, 21.48], [4.47, 8.67, 21.84], [2.14, 13.87, 22.65], [1.01, 4.94, 22.61], [4.36, 6.91, 22.85], [0.97, 8.86, 22.88], [4.06, 10.25, 23.02], [4.12, 14.07, 23.18], [0.72, 1.51, 22.82], [1.26, 12.14, 23.15], [4.82, 3.67, 23.17], [4.3, 0.01, 23.21], [0.81, 19.36, 23.21], [4.31, 17.8, 22.96], [1.12, 15.49, 23.39], [0.08, 3.37, 23.4], [3.92, 19.37, 24.24], [6.42, 0.03, 24.38], [3.29, 16.05, 24.09], [1.83, 18.97, 24.98], [0.53, 3.35, 25.56], [3.7, 16.29, 26.2], [5.11, 19.53, 25.91], [1.59, 20.86, 25.91], [2.49, 3.01, 25.91], [5.82, 1.84, 25.98], [6.58, 5.13, 26.19], [3.54, 14.89, 38.86], [1.53, 14.19, 39.02], [1.52, 14.19, 36.88], [3.54, 14.89, 36.9], [3.54, 14.89, 34.82], [1.53, 14.18, 34.79], [1.52, 14.19, 32.71], [3.54, 14.89, 32.74], [3.53, 14.91, 30.66], [1.52, 14.18, 30.62], [1.52, 14.17, 28.66], [3.53, 14.8, 28.62], [4.89, 17.69, 38.86], [2.87, 17.0, 39.02], [2.87, 16.99, 36.88], [4.89, 17.7, 36.9], [4.89, 17.7, 34.82], [2.87, 16.99, 34.79], [2.87, 17.01, 32.7], [4.89, 17.7, 32.73], [4.87, 17.7, 30.64], [2.88, 16.98, 30.6], [2.88, 16.98, 28.55], [4.93, 17.69, 28.59], [0.85, 16.29, 38.86], [5.56, 15.59, 39.02], [5.56, 15.59, 36.88], [0.85, 16.29, 36.9], [0.85, 16.29, 34.82], [5.56, 15.59, 34.79], [5.56, 15.6, 32.7], [0.86, 16.29, 32.73], [0.87, 16.28, 30.62], [5.56, 15.59, 30.61], [5.55, 15.58, 28.63], [0.85, 16.27, 28.5], [3.54, 0.84, 38.86], [1.53, 0.14, 39.02], [1.52, 0.14, 36.88], [3.54, 0.84, 36.9], [3.54, 0.85, 34.82], [1.53, 0.14, 34.79], [1.53, 0.14, 32.69], [3.54, 0.84, 32.71], [3.55, 0.85, 30.57], [1.54, 0.13, 30.58], [1.56, 0.03, 28.53], [3.56, 0.83, 28.49], [6.23, 20.5, 38.86], [4.22, 19.8, 39.02], [4.21, 19.8, 36.88], [6.23, 20.5, 36.9], [6.23, 20.51, 34.82], [4.22, 19.8, 34.79], [4.22, 19.81, 32.69], [6.24, 20.5, 32.72], [6.23, 20.54, 30.61], [4.23, 19.81, 30.59], [4.27, 19.79, 28.56], [6.26, 20.48, 28.55], [2.2, 19.1, 38.86], [0.18, 18.4, 39.02], [0.18, 18.4, 36.88], [2.2, 19.1, 36.9], [2.2, 19.1, 34.82], [0.18, 18.4, 34.79], [0.19, 18.4, 32.7], [2.2, 19.1, 32.72], [2.24, 19.08, 30.61], [0.2, 18.39, 30.61], [0.19, 18.36, 28.64], [2.22, 19.05, 28.5], [4.89, 3.65, 38.86], [2.87, 2.95, 39.02], [2.87, 2.95, 36.88], [4.89, 3.65, 36.9], [4.89, 3.66, 34.82], [2.87, 2.95, 34.79], [2.87, 2.94, 32.7], [4.88, 3.65, 32.73], [4.87, 3.62, 30.61], [2.86, 2.94, 30.58], [2.8, 2.98, 28.5], [4.85, 3.68, 28.55], [0.85, 2.25, 38.86], [5.56, 1.55, 39.02], [5.56, 1.55, 36.88], [0.85, 2.25, 36.9], [0.85, 2.25, 34.82], [5.56, 1.55, 34.79], [5.55, 1.54, 32.69], [0.85, 2.24, 32.72], [0.85, 2.26, 30.6], [5.56, 1.55, 30.58], [5.58, 1.59, 28.54], [0.84, 2.28, 28.55], [3.54, 7.86, 38.86], [1.53, 7.17, 39.02], [1.52, 7.16, 36.88], [3.54, 7.87, 36.9], [3.54, 7.87, 34.82], [1.53, 7.16, 34.79], [1.52, 7.16, 32.71], [3.54, 7.86, 32.73], [3.53, 7.88, 30.65], [1.52, 7.17, 30.63], [1.52, 7.18, 28.67], [3.53, 7.88, 28.52], [6.23, 6.46, 38.86], [4.22, 5.76, 39.02], [4.21, 5.76, 36.88], [6.23, 6.46, 36.9], [6.23, 6.46, 34.82], [4.22, 5.76, 34.79], [4.2, 5.75, 32.71], [6.23, 6.46, 32.74], [6.22, 6.46, 30.66], [4.2, 5.76, 30.62], [4.19, 5.77, 28.66], [6.2, 6.54, 28.6], [2.2, 5.06, 38.86], [0.18, 4.36, 39.02], [0.18, 4.36, 36.88], [2.2, 5.06, 36.9], [2.2, 5.06, 34.82], [0.18, 4.36, 34.79], [0.17, 4.35, 32.71], [2.19, 5.05, 32.73], [2.18, 5.03, 30.64], [0.16, 4.36, 30.62], [0.14, 4.44, 28.57], [2.19, 5.11, 28.56], [4.89, 10.67, 38.86], [2.87, 9.97, 39.02], [2.87, 9.97, 36.88], [4.89, 10.67, 36.9], [4.89, 10.68, 34.82], [2.87, 9.97, 34.79], [2.87, 9.97, 32.7], [4.88, 10.67, 32.73], [4.88, 10.67, 30.65], [2.86, 9.97, 30.62], [2.86, 9.97, 28.66], [4.88, 10.68, 28.51], [0.85, 9.27, 38.86], [5.56, 8.57, 39.02], [5.56, 8.57, 36.88], [0.85, 9.27, 36.9], [0.85, 9.27, 34.82], [5.56, 8.57, 34.79], [5.55, 8.58, 32.71], [0.85, 9.27, 32.73], [0.85, 9.28, 30.64], [5.55, 8.57, 30.63], [5.55, 8.57, 28.68], [0.84, 9.28, 28.51], [6.23, 13.48, 38.86], [4.22, 12.78, 39.02], [4.21, 12.78, 36.88], [6.23, 13.48, 36.9], [6.23, 13.49, 34.82], [4.22, 12.78, 34.79], [4.22, 12.77, 32.71], [6.23, 13.48, 32.73], [6.23, 13.48, 30.64], [4.21, 12.77, 30.63], [4.2, 12.78, 28.68], [6.22, 13.47, 28.51], [2.2, 12.08, 38.86], [0.18, 11.38, 39.02], [0.18, 11.38, 36.88], [2.2, 12.08, 36.9], [2.2, 12.08, 34.82], [0.18, 11.38, 34.79], [0.18, 11.38, 32.7], [2.19, 12.08, 32.73], [2.18, 12.07, 30.65], [0.17, 11.38, 30.62], [0.17, 11.37, 28.66], [2.19, 12.07, 28.51]], "relaxed_positions_A": [[5.02, 15.74, 7.06], [4.81, 12.39, 7.3], [1.91, 14.22, 7.31], [1.94, 10.34, 7.73], [4.95, 8.81, 7.79], [1.49, 6.89, 7.73], [3.81, 14.36, 7.64], [1.53, 8.69, 8.77], [4.11, 10.92, 8.78], [1.37, 6.15, 9.93], [6.11, 8.8, 9.41], [4.07, 14.11, 9.86], [3.35, 4.99, 10.5], [5.97, 7.07, 10.53], [2.46, 8.29, 10.52], [5.83, 10.48, 10.45], [6.04, 14.18, 10.43], [2.82, 1.65, 10.46], [3.13, 12.36, 10.4], [0.27, 4.04, 10.29], [0.05, 20.79, 10.6], [3.13, 19.42, 10.74], [6.52, 17.45, 10.75], [3.19, 15.63, 10.87], [2.09, 3.45, 10.96], [6.37, 19.18, 11.77], [1.94, 21.04, 12.11], [5.27, 15.76, 12.04], [4.25, 19.19, 12.4], [2.03, 3.41, 13.19], [0.65, 15.52, 13.37], [4.09, 17.45, 13.4], [0.74, 19.42, 13.46], [3.87, 20.79, 13.57], [3.99, 3.62, 13.62], [0.57, 12.19, 13.63], [1.15, 1.65, 13.69], [4.45, 14.15, 13.7], [4.57, 10.26, 13.75], [0.98, 8.89, 13.86], [4.35, 6.92, 13.92], [1.07, 4.99, 13.96], [6.41, 13.94, 14.14], [4.2, 8.67, 14.93], [6.5, 10.53, 15.23], [3.14, 5.26, 15.23], [2.08, 8.67, 15.54], [6.59, 13.94, 16.33], [5.21, 4.99, 16.51], [1.93, 6.92, 16.54], [5.3, 8.89, 16.6], [1.7, 10.26, 16.71], [1.83, 14.15, 16.77], [5.13, 1.65, 16.78], [5.71, 12.19, 16.83], [2.28, 3.62, 16.84], [2.41, 20.79, 16.89], [5.53, 19.42, 17.0], [2.18, 17.45, 17.06], [5.63, 15.52, 17.1], [4.24, 3.41, 17.28], [2.03, 19.21, 18.07], [4.33, 21.06, 18.37], [0.97, 15.79, 18.37], [6.64, 19.21, 18.68], [4.42, 3.41, 19.47], [3.04, 15.52, 19.65], [6.48, 17.45, 19.69], [3.13, 19.42, 19.74], [6.26, 20.79, 19.85], [6.38, 3.62, 19.91], [2.96, 12.19, 19.92], [3.54, 1.65, 19.97], [0.12, 14.15, 19.98], [0.24, 10.26, 20.04], [3.37, 8.89, 20.15], [0.02, 6.92, 20.21], [3.46, 4.99, 20.24], [2.08, 13.94, 20.42], [6.57, 8.67, 21.21], [2.16, 10.51, 21.49], [5.55, 5.25, 21.5], [4.46, 8.66, 21.84], [2.16, 13.89, 22.66], [1.01, 4.94, 22.6], [4.34, 6.91, 22.85], [0.96, 8.88, 22.89], [4.06, 10.25, 23.02], [4.15, 14.07, 23.19], [0.72, 1.53, 22.79], [1.29, 12.15, 23.15], [4.81, 3.68, 23.19], [4.34, -0.03, 23.18], [0.86, 19.38, 23.18], [4.34, 17.76, 22.95], [1.16, 15.51, 23.43], [0.08, 3.36, 23.41], [3.98, 19.35, 24.23], [6.46, 0.02, 24.38], [3.33, 16.04, 24.15], [1.89, 18.98, 24.94], [0.52, 3.34, 25.58], [3.85, 16.31, 26.22], [5.18, 19.52, 25.9], [1.64, 20.85, 25.9], [2.47, 2.98, 25.89], [5.83, 1.82, 25.97], [6.56, 5.12, 26.18], [3.54, 14.88, 38.86], [1.52, 14.18, 39.01], [1.52, 14.18, 36.88], [3.54, 14.88, 36.9], [3.53, 14.89, 34.81], [1.52, 14.18, 34.79], [1.51, 14.19, 32.7], [3.54, 14.89, 32.74], [3.53, 14.9, 30.65], [1.52, 14.17, 30.61], [1.52, 14.17, 28.65], [3.53, 14.79, 28.62], [4.88, 17.69, 38.86], [2.86, 16.99, 39.01], [2.86, 16.99, 36.88], [4.88, 17.69, 36.9], [4.88, 17.7, 34.81], [2.86, 16.99, 34.79], [2.86, 17.01, 32.7], [4.89, 17.7, 32.73], [4.87, 17.68, 30.64], [2.87, 16.99, 30.59], [2.87, 17.01, 28.56], [4.93, 17.7, 28.6], [0.85, 16.29, 38.86], [5.55, 15.59, 39.01], [5.55, 15.59, 36.88], [0.85, 16.29, 36.9], [0.84, 16.29, 34.81], [5.55, 15.59, 34.79], [5.55, 15.59, 32.7], [0.85, 16.29, 32.73], [0.87, 16.28, 30.63], [5.56, 15.58, 30.6], [5.54, 15.57, 28.61], [0.84, 16.27, 28.51], [3.54, 0.84, 38.86], [1.52, 0.14, 39.01], [1.52, 0.14, 36.88], [3.54, 0.84, 36.9], [3.53, 0.84, 34.81], [1.52, 0.14, 34.79], [1.53, 0.12, 32.68], [3.54, 0.84, 32.71], [3.53, 0.86, 30.58], [1.53, 0.13, 30.58], [1.57, -0.03, 28.53], [3.55, 0.82, 28.52], [6.23, 20.5, 38.86], [4.21, 19.8, 39.01], [4.21, 19.8, 36.88], [6.23, 20.5, 36.9], [6.22, 20.5, 34.81], [4.21, 19.8, 34.79], [4.21, 19.81, 32.69], [6.23, 20.5, 32.72], [6.23, 20.56, 30.61], [4.23, 19.81, 30.58], [4.29, 19.79, 28.57], [6.26, 20.46, 28.55], [2.19, 19.1, 38.86], [0.17, 18.4, 39.01], [0.17, 18.4, 36.88], [2.19, 19.1, 36.9], [2.19, 19.1, 34.81], [0.18, 18.4, 34.79], [0.18, 18.4, 32.7], [2.2, 19.1, 32.72], [2.23, 19.08, 30.62], [0.19, 18.39, 30.6], [0.18, 18.32, 28.64], [2.22, 19.05, 28.51], [4.88, 3.65, 38.86], [2.86, 2.95, 39.01], [2.86, 2.95, 36.88], [4.88, 3.65, 36.9], [4.88, 3.65, 34.81], [2.86, 2.95, 34.79], [2.85, 2.94, 32.7], [4.87, 3.65, 32.73], [4.87, 3.61, 30.62], [2.85, 2.95, 30.57], [2.76, 3.0, 28.5], [4.84, 3.69, 28.56], [0.85, 2.25, 38.86], [5.55, 1.55, 39.01], [5.55, 1.54, 36.88], [0.85, 2.25, 36.9], [0.84, 2.25, 34.81], [5.55, 1.54, 34.79], [5.56, 1.54, 32.69], [0.85, 2.24, 32.72], [0.84, 2.27, 30.6], [5.55, 1.56, 30.58], [5.56, 1.65, 28.54], [0.82, 2.31, 28.57], [3.54, 7.86, 38.86], [1.52, 7.16, 39.01], [1.52, 7.16, 36.88], [3.54, 7.86, 36.9], [3.53, 7.87, 34.81], [1.52, 7.16, 34.79], [1.52, 7.16, 32.7], [3.53, 7.86, 32.74], [3.52, 7.89, 30.65], [1.52, 7.17, 30.62], [1.53, 7.18, 28.66], [3.53, 7.88, 28.52], [6.23, 6.46, 38.86], [4.21, 5.76, 39.01], [4.21, 5.76, 36.88], [6.23, 6.46, 36.9], [6.22, 6.46, 34.81], [4.21, 5.76, 34.79], [4.2, 5.75, 32.7], [6.22, 6.46, 32.74], [6.22, 6.46, 30.66], [4.19, 5.76, 30.61], [4.18, 5.75, 28.65], [6.2, 6.54, 28.6], [2.19, 5.05, 38.86], [0.17, 4.35, 39.01], [0.17, 4.35, 36.88], [2.19, 5.05, 36.9], [2.19, 5.06, 34.81], [0.18, 4.35, 34.79], [0.17, 4.37, 32.7], [2.18, 5.05, 32.74], [2.18, 5.02, 30.65], [0.16, 4.37, 30.62], [0.14, 4.48, 28.58], [2.18, 5.1, 28.56], [4.88, 10.67, 38.86], [2.86, 9.97, 39.01], [2.86, 9.97, 36.88], [4.88, 10.67, 36.9], [4.88, 10.67, 34.81], [2.86, 9.97, 34.79], [2.86, 9.97, 32.7], [4.88, 10.67, 32.74], [4.87, 10.67, 30.65], [2.86, 9.98, 30.61], [2.86, 9.98, 28.65], [4.88, 10.67, 28.52], [0.85, 9.27, 38.86], [5.55, 8.57, 39.01], [5.55, 8.57, 36.88], [0.85, 9.27, 36.9], [0.84, 9.27, 34.81], [5.55, 8.57, 34.79], [5.55, 8.57, 32.7], [0.84, 9.27, 32.74], [0.85, 9.28, 30.65], [5.55, 8.57, 30.62], [5.55, 8.56, 28.66], [0.84, 9.28, 28.52], [6.23, 13.48, 38.86], [4.21, 12.78, 39.01], [4.21, 12.78, 36.88], [6.23, 13.48, 36.9], [6.22, 13.48, 34.81], [4.21, 12.78, 34.79], [4.21, 12.76, 32.71], [6.22, 13.48, 32.73], [6.21, 13.49, 30.64], [4.2, 12.78, 30.62], [4.2, 12.77, 28.66], [6.21, 13.47, 28.51], [2.19, 12.08, 38.86], [0.17, 11.38, 39.01], [0.17, 11.37, 36.88], [2.19, 12.08, 36.9], [2.19, 12.08, 34.81], [0.18, 11.37, 34.79], [0.17, 11.38, 32.7], [2.19, 12.08, 32.74], [2.19, 12.06, 30.65], [0.17, 11.38, 30.61], [0.16, 11.38, 28.65], [2.18, 12.07, 28.52]], "largest_force_eV_per_A": 0.069}, "notes_on_the_results": {"warnings": ["The slab of TiP₂S₆ carries a field, by which its levels are put 0.31 eV lower at the interface than in its middle. The values are less sure for that.", "Alone, the slab of TiP₂S₆ has states deep in its gap, as a face that isn't fully reconstructed does. Its bare levels, the dipole and the work may therefore be far from a real surface's, and so may the line-up where the crystals hardly bond.", "The joined cell has rearranged, moving an atom of S in TiP₂S₆ by 2.1 Å, and another search could end elsewhere.", "The crystals have begun to react or mix, and the values include that. These atoms have lost at least half of their shortest bonds to their own crystal, and are bonded to the other: 1 S of TiP₂S₆ (from P to Ti).", "Alone, the slab of TiP₂S₆ has rearranged, moving an atom of Ti by 1.5 Å. Its bare levels are that slab's, and the work is measured against it."]}, "run_times": ["structure search with the learned potential PET-MAD and D3 (288 atoms): 447 s on 16 vCPUs (Intel Xeon).", "r²SCAN+rVV10 potentials and edges of a bulk crystal in our DFT code (18 atoms): 48 s on 16 vCPUs (Intel Xeon).", "HSE06 band edges of a bulk crystal in our DFT code (18 atoms): 22 s on 16 vCPUs (AMD EPYC).", "r²SCAN+rVV10 relaxation of a slab in our DFT code (288 atoms): 1,074 s on 60 vCPUs (AMD EPYC).", "r²SCAN+rVV10 single point of a slab in our DFT code (288 atoms): 657 s on 60 vCPUs (AMD EPYC).", "r²SCAN+rVV10 relaxation of a slab in our DFT code, 2 runs (108 to 180 atoms): 237 to 379 s each on 16 vCPUs (AMD EPYC).", "r²SCAN+rVV10 single point of a slab in our DFT code, 2 runs (108 to 180 atoms): 167 to 295 s each on 16 vCPUs (AMD EPYC, Intel Xeon)."]}